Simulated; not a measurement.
{"series": "Thermal ALD from RuH2(PF3)4 and Al(CH3)3", "what_changes": "the film or its face", "about": "These values are gathered from the members' own records, and the series may have further members that aren't given here. A pair of members is compared in the methods that have both. The methods disagree on it if two put it in opposite orders, each by more than any stated margin, and it's otherwise too close to tell if one is within that margin. Signs are counted likewise. A percentage is null where the mean size is within the margin. Agreement between methods doesn't show that they're right.", "quantities": [{"quantity": "the lowest temperature at which the precursor by itself goes on depositing its metal, or a carbide, nitride, oxide or phosphide of it, in K", "methods_and_checks": ["Our own mean-field simulations of thermal ALD on one face of the film, every 25 °C from 50 to 650 °C, with rate constants from plane-wave DFT: rev-vdW-DF2's structures and vibrations, and each functional's single points. Doses are 10 Pa of the precursor for 2 s and 100 Pa of each co-reactant for 10 s. optB88-vdW is close kin to rev-vdW-DF2, and RPBE has no dispersion, which can give a molecule a false barrier to landing. The model has only the film's own surface and buries free carbon only where a quantity says so, so it can miss the decomposition that ends a real window. It assumes that by-products never return, so that an uphill cycle can run, that a dose of Si or B limits itself, and that just one layer of a compound film can react in a cycle, and mixes freely. It also assumes that H and a co-reactant's own species don't crowd the precursor's, though in DFT's layers they do. Many windows rest on that, so a note gives rev-vdW-DF2's value with shared crowding where it differs. Each cycle has its own list of steps, whose choice can change a carbon-bearing precursor's growth hundreds of times, and decide whether there is any. A full layer can jam, since a step's products need their whole size in it, which can give a false lack of growth. Growth can be very sensitive to those sizes: making one residue 7% smaller cut one cycle's a hundredfold, and giving fragments that differ only in H their own sizes, in place of one, moved some onsets by over 200 K, in several functionals alike. Growth counts as the film's where it's near its composition, the precursor doesn't go on depositing with its residues, and no one foreign solid stays favoured, with over one atom a nm² of its foreign elements on the face, through all the doses (in unlimited growth, the precursor's) of the last cycle, or of most of the last ones where they swing. One usually is after some dose, so a real film may be impure. Growth doesn't count as self-limited where a longer dose of the precursor, or of a co-reactant with Al or Zn, was found to raise the deposit steeply, to several layers. All four functionals put every checked deposition from a halide, a carbonyl or RuO4 too far uphill, by about half of its enthalpy's mean size, so a lack of growth, or etching, may be false even where they agree. This model missed our pass mark against published processes (70% of each outcome right, and temperatures within 50 K, better than guessing their median and 75% in order). So did an earlier version, whose cases guided its changes. It ran at its own doses, on flat faces, and is fitted to no case, but wasn't built blind to any. Growth counted, self-limited or not, at any temperature that the paper tried, unless one foreign solid stayed favoured. The figures are rev-vdW-DF2's. Its new cases are too few for a pass. Of 6 processes that grew the metal, it grew it in 3, but all of those are just old cases with one more dose. In 6 that grew an oxide or a nitride, it grew no metal, but nothing else either. For 7 precursors, its temperatures of decomposition were a mean 219 K from the published ones (42% of the absolute temperature; +162 K with its sign), or 120 K (23%; +40 K) if their carbon can become graphite, against 85 K for guessing their median. Many of the published ones are only upper bounds, and one is disputed. On the old cases, which are no test of the changes, it grew the metal in 19 of the 24 that did (RPBE in 4, and rev-vdW-DF2 in 2 if every adsorbate crowds every other), and wrongly in 3 of the 11 that didn't. It was off by 78 K (16%; +58 K) in 18 lowest reported temperatures of growth, against 47 K for guessing, and by 267 K (50%; +255 K) in 8 of decomposition, or 126 K (24%; +37 K) with graphite, against 86 K. Temperatures outside 50 to 650 °C count as those ends, and without graphite 9 of the 15 precursors didn't decompose below 650 °C. Most of the processes that grew the metal burn the ligands of Ru, Rh or Ir, and none confirms the model's growth from a chloride, or of a silicide or an aluminide. The model also missed our pass mark on published processes for Co, Cu, Ni, Pt, W and four nitrides, with no silicide or aluminide among them. They were listed beforehand, but the model was then changed after runs on closely related cycles, and a few weren't calculated. In rev-vdW-DF2 it grew the metal in 13 of 15 that did (7 if every adsorbate crowds every other, and 4 in RPBE), though two of those were only a Cu precursor's own decomposition. The count stayed at 13 until more of nitrogen's steps were added, which made it 14, but that came after these results had been seen, so the gain is no test. It grew the metal in just 2 of 12 more that had been set aside as poorer tests. It grew a conducting nitride in 2 of 10 that did, and only from 450 °C. Of 28 that gave an oxide, another nitride or nothing, it wrongly grew the conductor in 11 (4 with that crowding), and nothing in 14. With O₂ or O₃ as the only co-reactant, all 12 processes of Co, Cu, Ni and W really gave oxides, but it gave the metal in 7. It was off by a mean 122 K (23% of the absolute temperature; +89 K with its sign) in 11 lowest reported temperatures of growth, most of all on the nitrides, against 79 K for guessing their median. In 11 temperatures of decomposition, many only bounds and none on Cu or Ni, it was off by 264 K (51%; +264 K), or 135 K (26%; +84 K) with graphite, against 66 K. Those figures count as 650 °C the 2 that didn't grow below that, and the 7 that didn't decompose (1 with graphite)."], "members": [{"member": "RuAl(100)", "note": "None up to 923 K in RPBE. With shared crowding, 698 K. Any metal from the precursor by itself grows at this compound face's rates, though it would soon cover the face, so such growth may be false. AlF3 leaves as fast as its vapour pressure in the model allows at 425 °C in optB88-vdW. That rate is an upper bound, and the pressure can be several powers of ten off, so any etching, onset or end of growth there is unsure.", "rev-vdW-DF2": 673.0, "r²SCAN+rVV10": 723.0, "optB88-vdW": 798.0}, {"member": "RuAl(110)", "note": "None up to 923 K in RPBE. With shared crowding, 623 K. Any metal from the precursor by itself grows at this compound face's rates, though it would soon cover the face, so such growth may be false.", "rev-vdW-DF2": 398.0, "r²SCAN+rVV10": 448.0, "optB88-vdW": 373.0}], "agreement": {"margin": 25.0, "all methods": {"on_each_member's_sign": {"agree": 2, "disagree": 0}, "on_each_pair's_order": {"agree": 1, "disagree": 0}}, "r²SCAN+rVV10 against rev-vdW-DF2": {"on_each_member's_sign": {"agree": 2, "disagree": 0}, "on_each_pair's_order": {"agree": 1, "disagree": 0}, "mean_difference": 50.0, "mean_absolute_difference_as_percent_of_the_mean_size": 9.3, "mean_absolute_difference_in_changes_between_members_as_percent_of_their_mean_size": 0.0}, "optB88-vdW against rev-vdW-DF2": {"on_each_member's_sign": {"agree": 2, "disagree": 0}, "on_each_pair's_order": {"agree": 1, "disagree": 0}, "mean_difference": 50.0, "mean_absolute_difference_as_percent_of_the_mean_size": 14.0, "mean_absolute_difference_in_changes_between_members_as_percent_of_their_mean_size": 54.5}}}, {"quantity": "the width of the film's window of self-limited growth up to 400 °C, in K (25 for each temperature in it)", "methods_and_checks": ["Our own mean-field simulations of thermal ALD on one face of the film, every 25 °C from 50 to 650 °C, with rate constants from plane-wave DFT: rev-vdW-DF2's structures and vibrations, and each functional's single points. Doses are 10 Pa of the precursor for 2 s and 100 Pa of each co-reactant for 10 s. optB88-vdW is close kin to rev-vdW-DF2, and RPBE has no dispersion, which can give a molecule a false barrier to landing. The model has only the film's own surface and buries free carbon only where a quantity says so, so it can miss the decomposition that ends a real window. It assumes that by-products never return, so that an uphill cycle can run, that a dose of Si or B limits itself, and that just one layer of a compound film can react in a cycle, and mixes freely. It also assumes that H and a co-reactant's own species don't crowd the precursor's, though in DFT's layers they do. Many windows rest on that, so a note gives rev-vdW-DF2's value with shared crowding where it differs. Each cycle has its own list of steps, whose choice can change a carbon-bearing precursor's growth hundreds of times, and decide whether there is any. A full layer can jam, since a step's products need their whole size in it, which can give a false lack of growth. Growth can be very sensitive to those sizes: making one residue 7% smaller cut one cycle's a hundredfold, and giving fragments that differ only in H their own sizes, in place of one, moved some onsets by over 200 K, in several functionals alike. Growth counts as the film's where it's near its composition, the precursor doesn't go on depositing with its residues, and no one foreign solid stays favoured, with over one atom a nm² of its foreign elements on the face, through all the doses (in unlimited growth, the precursor's) of the last cycle, or of most of the last ones where they swing. One usually is after some dose, so a real film may be impure. Growth doesn't count as self-limited where a longer dose of the precursor, or of a co-reactant with Al or Zn, was found to raise the deposit steeply, to several layers. All four functionals put every checked deposition from a halide, a carbonyl or RuO4 too far uphill, by about half of its enthalpy's mean size, so a lack of growth, or etching, may be false even where they agree. This model missed our pass mark against published processes (70% of each outcome right, and temperatures within 50 K, better than guessing their median and 75% in order). So did an earlier version, whose cases guided its changes. It ran at its own doses, on flat faces, and is fitted to no case, but wasn't built blind to any. Growth counted, self-limited or not, at any temperature that the paper tried, unless one foreign solid stayed favoured. The figures are rev-vdW-DF2's. Its new cases are too few for a pass. Of 6 processes that grew the metal, it grew it in 3, but all of those are just old cases with one more dose. In 6 that grew an oxide or a nitride, it grew no metal, but nothing else either. For 7 precursors, its temperatures of decomposition were a mean 219 K from the published ones (42% of the absolute temperature; +162 K with its sign), or 120 K (23%; +40 K) if their carbon can become graphite, against 85 K for guessing their median. Many of the published ones are only upper bounds, and one is disputed. On the old cases, which are no test of the changes, it grew the metal in 19 of the 24 that did (RPBE in 4, and rev-vdW-DF2 in 2 if every adsorbate crowds every other), and wrongly in 3 of the 11 that didn't. It was off by 78 K (16%; +58 K) in 18 lowest reported temperatures of growth, against 47 K for guessing, and by 267 K (50%; +255 K) in 8 of decomposition, or 126 K (24%; +37 K) with graphite, against 86 K. Temperatures outside 50 to 650 °C count as those ends, and without graphite 9 of the 15 precursors didn't decompose below 650 °C. Most of the processes that grew the metal burn the ligands of Ru, Rh or Ir, and none confirms the model's growth from a chloride, or of a silicide or an aluminide. The model also missed our pass mark on published processes for Co, Cu, Ni, Pt, W and four nitrides, with no silicide or aluminide among them. They were listed beforehand, but the model was then changed after runs on closely related cycles, and a few weren't calculated. In rev-vdW-DF2 it grew the metal in 13 of 15 that did (7 if every adsorbate crowds every other, and 4 in RPBE), though two of those were only a Cu precursor's own decomposition. The count stayed at 13 until more of nitrogen's steps were added, which made it 14, but that came after these results had been seen, so the gain is no test. It grew the metal in just 2 of 12 more that had been set aside as poorer tests. It grew a conducting nitride in 2 of 10 that did, and only from 450 °C. Of 28 that gave an oxide, another nitride or nothing, it wrongly grew the conductor in 11 (4 with that crowding), and nothing in 14. With O₂ or O₃ as the only co-reactant, all 12 processes of Co, Cu, Ni and W really gave oxides, but it gave the metal in 7. It was off by a mean 122 K (23% of the absolute temperature; +89 K with its sign) in 11 lowest reported temperatures of growth, most of all on the nitrides, against 79 K for guessing their median. In 11 temperatures of decomposition, many only bounds and none on Cu or Ni, it was off by 264 K (51%; +264 K), or 135 K (26%; +84 K) with graphite, against 66 K. Those figures count as 650 °C the 2 that didn't grow below that, and the 7 that didn't decompose (1 with graphite)."], "members": [{"member": "RuAl(100)", "note": "Any metal from the precursor by itself grows at this compound face's rates, though it would soon cover the face, so such growth may be false. AlF3 leaves as fast as its vapour pressure in the model allows at 425 °C in optB88-vdW. That rate is an upper bound, and the pressure can be several powers of ten off, so any etching, onset or end of growth there is unsure.", "rev-vdW-DF2": 0.0, "r²SCAN+rVV10": 0.0, "optB88-vdW": 0.0, "RPBE": 0.0}, {"member": "RuAl(110)", "note": "Any metal from the precursor by itself grows at this compound face's rates, though it would soon cover the face, so such growth may be false.", "rev-vdW-DF2": 0.0, "r²SCAN+rVV10": 0.0, "optB88-vdW": 0.0, "RPBE": 0.0}], "agreement": {"margin": 25.0, "all methods but RPBE": {"on_each_member's_sign": {"agree": 0, "disagree": 0, "too_close_to_tell": 2}, "on_each_pair's_order": {"agree": 0, "disagree": 0, "too_close_to_tell": 1}}, "all methods": {"on_each_member's_sign": {"agree": 0, "disagree": 0, "too_close_to_tell": 2}, "on_each_pair's_order": {"agree": 0, "disagree": 0, "too_close_to_tell": 1}}, "r²SCAN+rVV10 against rev-vdW-DF2": {"on_each_member's_sign": {"agree": 0, "disagree": 0, "too_close_to_tell": 2}, "on_each_pair's_order": {"agree": 0, "disagree": 0, "too_close_to_tell": 1}, "mean_difference": 0.0, "mean_absolute_difference_as_percent_of_the_mean_size": null, "mean_absolute_difference_in_changes_between_members_as_percent_of_their_mean_size": null}, "optB88-vdW against rev-vdW-DF2": {"on_each_member's_sign": {"agree": 0, "disagree": 0, "too_close_to_tell": 2}, "on_each_pair's_order": {"agree": 0, "disagree": 0, "too_close_to_tell": 1}, "mean_difference": 0.0, "mean_absolute_difference_as_percent_of_the_mean_size": null, "mean_absolute_difference_in_changes_between_members_as_percent_of_their_mean_size": null}, "RPBE against rev-vdW-DF2": {"on_each_member's_sign": {"agree": 0, "disagree": 0, "too_close_to_tell": 2}, "on_each_pair's_order": {"agree": 0, "disagree": 0, "too_close_to_tell": 1}, "mean_difference": 0.0, "mean_absolute_difference_as_percent_of_the_mean_size": null, "mean_absolute_difference_in_changes_between_members_as_percent_of_their_mean_size": null}}}]}